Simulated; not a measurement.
{"formula": "Hf3Si", "space_group": "I4/mmm", "property": "plasma frequency and Fermi velocity", "method": {"name": "r²SCAN", "program": "The DFT code and BoltzTraP2 26.3.1", "known_error": "In our tests on 28 metals, its plasma frequencies missed the measured ones by 13% in the median and were mostly too high, most of all in the magnets Fe and FeSn, at 1.7 and 2.6 times the measured."}, "notes": ["BoltzTraP2 interpolated the bands from 625 irreducible k-points. The sums over the Fermi surface are at 300 K, without spin–orbit coupling. The plasma frequency is Drude's, unscreened. All electrons are taken to have one mean free path λ, which isn't calculated. Correlations that make electrons heavier are left out."], "caution": "The crystal's structure or ground state is in some doubt; see the notes after the results.", "structure": {"cell": {"a": 4.135, "c": 9.158}, "sites": [["Hf", "2a", 0, 0, 0], ["Hf", "4d", 0, 0.5, 0.25], ["Si", "2b", 0, 0, 0.5]], "relaxed_in": "r²SCAN", "starting_structure": "a guess, made by putting other elements into a known structure and scaling its cell"}, "values": {"plasma_frequency_eV": 4.08, "rms_fermi_velocity_1e5_m_per_s": 4.9, "resistivity_times_mean_free_path_1e-16_ohm_m2": 15.4, "lowest_plasma_frequency_eV": 3.45, "highest_plasma_frequency_eV": 4.36, "resistivity_times_mean_free_path_along_best_axis_1e-16_ohm_m2": 14.0, "resistivity_times_mean_free_path_along_worst_axis_1e-16_ohm_m2": 19.1}, "ground_state": {"method": "r²SCAN", "program": "dft", "energy_above_hull_meV_per_atom": 323, "magnetic_order": "none"}, "notes_on_the_results": {"notes": ["The plasma frequency is 4.36 eV in the ab plane and 3.45 along c, with a root mean square of 4.08. On their own k-mesh, these sums have 0.52 states per eV and atom at the Fermi level.", "The resistivity times λ is 14.0 × 10⁻¹⁶ Ω m² in the ab plane and 19.1 along c, with a harmonic mean of 15.4.", "The remaining notes are on the crystal's structure and ground state.", "Another structure of this formula, one built by analogy with a form of Hf₃Ge, in space group P4_2/n, lies 284 meV per atom below the crystal."]}, "run_times": {"this_property": ["r²SCAN single point with band energies, 5 runs (4 atoms, 600 k-points): from 10 s (bands at 100 k-points) to 29 s (bands at 625 k-points) on 4 vCPUs (AMD EPYC), summing to 78 s.", "BoltzTraP2, band interpolation and Boltzmann transport, 3 runs (4 atoms, 4 bands): from 5 s (264 irreducible k-points) to 6 s (625 irreducible k-points) on 4 vCPUs (AMD EPYC), summing to 17 s.", "Together these used 6.3 vCPU-minutes."]}}